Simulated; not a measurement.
{"material": "F-43m AlP(110) on F-43m GaAs(110)", "family": "junctions of semiconductors and insulators", "design": {"substrate": "GaAs", "film": "AlP", "fit": 1}, "method": "One abrupt interface between two stoichiometric slabs in vacuum, at 0 K, with the film strained to the substrate. Indices are on the axes of each space group's standard setting. Each crystal was relaxed beforehand in r²SCAN+rVV10 in VASP. The learned potential PET-MAD ranked its faces and endings, and with D3 chose the arrangement, and but for magnetic metals and some other magnets set the film's thinning and inner displacements and each slab's far face, which DFT holds as they are. r²SCAN+rVV10 in our DFT code (PAW, 480 eV, dipole correction) relaxed up to 6 Å on each side of the interface, and the same atoms of each slab alone, for up to three pairs of endings. The values are those of the pair with the highest work of separation less the cost of its two cuts, which is the potential's less what the bare slabs gain in DFT. Band edges are those of the unstrained bulk crystals in HSE06, plus any spin–orbit shift from r²SCAN in VASP, lined up by the atoms' potentials in each slab's middle, and followed to the interface along any field there.", "check_against_measurements": {"summary": "The valence offsets were compared with published measurements on 103 pairs, whatever face was measured, and the conduction offsets on 40, many of them derived from measured gaps. They were 0.91 and 0.93 eV off (root mean square). Half of the valence offsets were within 0.38 eV, but 19 missed by over 1 eV, and the worst by 3.9 eV. Sorted afterwards, those with a face that is said to be made neutral by a partly filled plane, or with a warning of a field, did no better than predicting no change, and those with a gap of over 6 eV were about 1.2 eV off. The work and the dipole are unchecked. About a fifth of the library was added after this comparison: most of its magnets, ordered alloys and semimetals, every crystal of over 24 atoms, and those with Pr, Nd or a noble gas.", "properties": {"valence offset": {"bar": "missed, with a mean error in a change of 0.92 eV, against a bar of 0.35 and 1.76 for predicting no change", "least_change_taken_as_resolved": "0.95 eV"}, "conduction offset": {"bar": "missed, with a mean error in a change of 0.70 eV, against a bar of 0.35 and 1.42 for predicting no change", "least_change_taken_as_resolved": "0.95 eV"}}}, "known_limit": "Our DFT code often warns that a k-mesh, which is shifted off Γ, lacks the crystal's symmetry. For 107 bulk crystals with that warning, the HSE06 gaps were within 0.1 eV of VASP's. Its effect on the slabs is untested.", "warnings": ["Nothing tests how far the two crystals would react in time, or whether this interface could be grown. Other faces, endings or oxygen contents can give very different values."], "substrate": {"formula": "GaAs", "space_group": "F-43m", "lattice_lengths_A": [5.65, 5.65, 5.65], "face": "(110)", "cells_in_the_ending": 1, "outer_planes_before_relaxing": "GaAs, GaAs at 2.0 Å", "on_the_relaxed_bare_face": "each element's outermost atom lies at a depth of 0.0 Å for As and 0.7 Å for Ga", "hse06_gap_eV": 1.31, "r2scan_rvv10_gap_without_spin_orbit_coupling_eV": 1.02, "spin_orbit_coupling_included": true, "bare_ionisation_energy_eV": 5.17, "bare_electron_affinity_eV": 3.87}, "film": {"formula": "AlP", "space_group": "F-43m", "lattice_lengths_A": [5.464, 5.464, 5.464], "face": "(110)", "cells_in_the_ending": 1, "outer_planes_before_relaxing": "AlP, AlP at 1.9 Å", "on_the_relaxed_bare_face": "each element's outermost atom lies at a depth of 0.0 Å for P and 0.6 Å for Al", "note": "The lattice lengths are the unstrained crystal's, and the bare levels the strained film's.", "hse06_gap_eV": 2.27, "r2scan_rvv10_gap_without_spin_orbit_coupling_eV": 1.86, "spin_orbit_coupling_included": false, "bare_ionisation_energy_eV": 6.47, "bare_electron_affinity_eV": 4.21}, "fit": "1 cell of AlP(110) on 1 of GaAs(110), with [1-10] along [1-10], in 22.6 Å² and 44 atoms; the film is strained by +3.4% and +3.4% in the plane and −1.6% along its normal", "values": {"valence_offset_eV": -1.29, "conduction_offset_eV": -0.34, "work_of_separation_J_per_m2": 1.96, "shortest_distance_across_A": 2.38, "interface_dipole_eV": 0.0, "alignment": "staggered (type II), with the lower conduction edge in AlP and the higher valence edge in GaAs"}, "standard_errors": {}, "definitions": {"valence_offset_eV": "The film's valence edge less the substrate's.", "conduction_offset_eV": "The film's conduction edge less the substrate's.", "work_of_separation_J_per_m2": "The energy to part the interface into two relaxed slabs, with the film still strained.", "shortest_distance_across_A": "The shortest distance between an atom of the substrate and one of the film.", "interface_dipole_eV": "How far joining raises the film's levels against the substrate's, from where a common vacuum level puts them."}, "search": ["the learned potential PET-MAD, with D3's dispersion, relaxed 32 placings, and has a work of separation of 1.89 J/m² for this one", "GaAs ends, before relaxing and in one cell of its face, in GaAs, GaAs at 2.0 Å", "AlP ends, before relaxing and in one cell of its face, in AlP, AlP at 1.9 Å"], "other_endings": [], "bonding": "shortest distance across 2.38 Å (P–Ga, the film's atom first); contacts within 1.17 times their covalent radii and 0.7 Å of both atoms' shortest: P–Ga 4.4 per nm² at 2.38 Å, Al–As 4.4 per nm² at 2.46 Å", "structure": {"cell_A": [[3.995, 0.0, 0.0], [0.0, 5.65, 0.0], [0.0, 0.0, 56.0]], "symbols": "Ga As Ga As Ga As Ga As Ga As Ga As Ga As Ga As Ga As Ga As Ga As Ga As Al P Al P Al P Al P Al P Al P Al P Al P Al P Al P", "substrate_atoms": 24, "positions_from_the_learned_potential_A": [[1.99, 2.42, 8.01], [3.99, 1.23, 7.34], [3.99, 0.01, 9.49], [1.99, 4.25, 9.59], [2.0, 2.81, 11.59], [3.99, 1.39, 11.56], [0.0, 0.0, 13.57], [2.0, 4.24, 13.57], [2.0, 2.82, 15.57], [0.0, 1.41, 15.57], [0.0, 0.0, 17.56], [2.0, 4.24, 17.56], [2.0, 2.82, 19.56], [0.0, 1.41, 19.56], [0.0, 0.0, 21.56], [2.0, 4.24, 21.56], [2.0, 2.82, 23.56], [0.0, 1.41, 23.56], [0.0, 0.0, 25.56], [2.0, 4.24, 25.54], [2.0, 2.83, 27.54], [0.0, 1.41, 27.55], [0.0, 5.64, 29.56], [2.0, 4.21, 29.55], [0.0, 5.17, 48.09], [2.0, 4.09, 48.66], [2.0, 2.74, 46.72], [0.0, 1.38, 46.65], [0.0, 5.56, 44.73], [2.0, 4.17, 44.76], [1.99, 2.75, 42.85], [3.99, 1.37, 42.85], [3.99, 5.57, 40.95], [2.0, 4.19, 40.95], [1.99, 2.75, 39.05], [3.99, 1.37, 39.05], [3.99, 5.57, 37.15], [2.0, 4.19, 37.15], [2.0, 2.75, 35.27], [3.99, 1.37, 35.25], [0.0, 5.57, 33.37], [2.0, 4.2, 33.37], [2.0, 2.74, 31.5], [0.0, 1.38, 31.48]], "relaxed_positions_A": [[1.99, 2.42, 8.01], [3.99, 1.23, 7.34], [3.99, 0.01, 9.49], [1.99, 4.25, 9.59], [2.0, 2.81, 11.59], [3.99, 1.39, 11.56], [0.0, 0.0, 13.57], [2.0, 4.24, 13.57], [2.0, 2.82, 15.57], [0.0, 1.41, 15.57], [0.0, 0.0, 17.56], [2.0, 4.24, 17.56], [2.0, 2.82, 19.56], [0.0, 1.41, 19.56], [0.0, 0.0, 21.56], [2.0, 4.24, 21.56], [2.0, 2.82, 23.56], [0.0, 1.41, 23.56], [0.0, -0.0, 25.55], [2.0, 4.24, 25.55], [2.0, 2.83, 27.54], [0.0, 1.41, 27.55], [0.0, 5.65, 29.56], [2.0, 4.22, 29.55], [0.0, 5.18, 48.12], [2.0, 4.1, 48.69], [2.01, 2.75, 46.75], [0.01, 1.38, 46.68], [0.0, 5.57, 44.76], [2.0, 4.18, 44.79], [2.0, 2.76, 42.88], [3.99, 1.38, 42.88], [3.99, 5.58, 40.98], [2.0, 4.2, 40.98], [2.0, 2.76, 39.08], [3.99, 1.38, 39.08], [3.99, 5.58, 37.18], [2.0, 4.2, 37.18], [2.0, 2.75, 35.28], [4.0, 1.37, 35.28], [0.0, 5.57, 33.38], [2.0, 4.2, 33.39], [2.0, 2.74, 31.5], [0.0, 1.39, 31.49]], "largest_force_eV_per_A": 0.015}, "run_times": ["structure search with the learned potential PET-MAD and D3 (44 atoms): 84 s on 16 vCPUs (AMD EPYC).", "r²SCAN+rVV10 potentials and edges of a bulk crystal in our DFT code, 2 runs (2 atoms): 9 to 12 s each on 16 vCPUs (AMD EPYC, Intel Xeon).", "HSE06 band edges of a bulk crystal in our DFT code, 2 runs (2 atoms): 4 to 11 s each on 16 vCPUs (AMD EPYC, Intel Xeon).", "r²SCAN+rVV10 relaxation of a slab in our DFT code, 3 runs (20 to 44 atoms): 11 to 44 s each on 16 vCPUs (AMD EPYC).", "r²SCAN+rVV10 single point of a slab in our DFT code, 3 runs (20 to 44 atoms): 6 to 39 s each on 16 vCPUs (AMD EPYC, Intel Xeon)."]}